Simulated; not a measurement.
{"series": "Substitutional Hf at the 1/2⟨111⟩ 71° mixed dislocation in bcc elements", "what_changes": "the host", "about": "These values are gathered from the members' own records, and the series may have further members that aren't given here. A pair of members is compared in the methods that have both. The methods disagree on it if two put it in opposite orders, each by more than any stated margin, and it's otherwise too close to tell if one is within that margin. Signs are counted likewise. A percentage is null where the mean size is within the margin. Agreement between methods doesn't show that they're right.", "quantities": [{"quantity": "the binding energy at the best place found, in eV (positive for attraction)", "methods_and_checks": ["Plane-wave PAW DFT, on periodic arrays of dislocations 1 to 4 nm apart. PBEsol relaxed the structures, or RPBE those of Fe, Co and Ni, and the other methods are single points. This kind of calculation narrowly missed its check against measurements. r²SCAN gave 9 of 13 bindings within a factor of 1.5 (median error 18%), while H in Al, N in Fe, O in Ta and Ag in Al were 36 to 70% too weak. Differences between like cases had 13 of 16 signs right, but a median error of 53%, where 50% was allowed. That covers only the hosts Al, Fe, Ni, Cu, Ag, Ta and W."], "members": [{"member": "Nb", "PBEsol": 0.37, "r²SCAN": 0.35, "RPBE": 0.36}, {"member": "Mo", "PBEsol": 0.59, "r²SCAN": 0.65, "RPBE": 0.63}, {"member": "Ta", "PBEsol": 0.45, "r²SCAN": 0.44, "RPBE": 0.43}, {"member": "W", "PBEsol": 0.7, "r²SCAN": 0.77, "RPBE": 0.73}], "agreement": {"margin": 0.03, "all methods": {"on_each_member's_sign": {"agree": 4, "disagree": 0}, "on_each_pair's_order": {"agree": 6, "disagree": 0}}, "r²SCAN against PBEsol": {"on_each_member's_sign": {"agree": 4, "disagree": 0}, "on_each_pair's_order": {"agree": 6, "disagree": 0}, "mean_difference": 0.025, "mean_absolute_difference_as_percent_of_the_mean_size": 7.6, "mean_absolute_difference_in_changes_between_members_as_percent_of_their_mean_size": 30.1}, "RPBE against PBEsol": {"on_each_member's_sign": {"agree": 4, "disagree": 0}, "on_each_pair's_order": {"agree": 6, "disagree": 0}, "mean_difference": 0.01, "mean_absolute_difference_as_percent_of_the_mean_size": 4.7, "mean_absolute_difference_in_changes_between_members_as_percent_of_their_mean_size": 19.5}}}]}